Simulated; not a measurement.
{"formula": "CoNb2S4", "space_group": "Pnnm", "property": "magnetic ground state among collinear orders", "method": {"name": "r²SCAN", "program": "dft", "known_error": "On metals of V to Ni other than oxides and halides in our tests, it told rightly whether a magnet has a net moment or is an antiferromagnet in 82 of 96, made strong magnets' net moments 14% too large on average, and gave moments to 13 of 22 that have no magnetic order. Its competing phases and elements may have used any of our builds. Put on one zero, their energies agreed within 0.13 meV per atom in nine of ten, but about one magnetic run in fifty ended in another state."}, "notes": ["The moments are spins alone, and a site's is that within a sphere whose radius is about 0.4 of its atom's shortest bond.", "A label such as S2 counts that element's sites, in the structure's order.", "Plain r²SCAN's moments in the antiferromagnetic metals that we tested were about right where the measured ones are large, but 1 to 2 μB too high where those are about 2 μB or less. Plain r²SCAN also gives moments, small or large, to many metals that have no magnetic order."], "caution": "Some of these results are doubtful; see the notes after them.", "values": {"magnetic_order": "antiferromagnetic", "kind_of_order_is_decided_in_this_method": true, "net_moment_μB_per_formula_unit": 0.0, "site_moments_μB": {"Co": [2.04, -2.04], "S2": [0.03, -0.03]}, "list_of_orders": [{"order": "the ground state's order (spins opposed in all of the Co–Co pairs at 3.37 Å, none at 5.81 Å and half at 6.89 Å)", "energy_meV_per_magnetic_atom": -103}, {"order": "spins opposed in all of the Co–Co pairs at 3.37 Å, all at 5.81 Å and half at 6.89 Å", "energy_meV_per_magnetic_atom": -93}, {"order": "spins opposed in half of the Co–Co pairs at 3.37 Å, half at 5.81 Å and 3/4 at 6.89 Å", "energy_meV_per_magnetic_atom": -68}, {"order": "spins opposed in half of the Co–Co pairs at 3.37 Å, none at 5.81 Å and 1/4 at 6.89 Å", "energy_meV_per_magnetic_atom": -65}, {"order": "parallel spins", "energy_meV_per_magnetic_atom": 0}]}, "structure": {"cell": {"a": 5.809, "b": 11.946, "c": 3.368}, "sites": [["Co", "2a", 0, 0, 0], ["Nb", "4g", 0.0052, 0.2517, 0], ["S", "4g", 0.3289, 0.6195, 0], ["S", "4g", 0.3283, 0.8804, 0]], "relaxed_in": "r²SCAN", "starting_structure": "a guess, made by putting other elements into another crystal's structure, and relaxing or resizing it with learned potentials"}, "ground_state": {"method": "r²SCAN", "program": "dft", "energy_above_hull_meV_per_atom": 0}, "notes_on_the_results": {"notes": ["By their coarse meshes of k-points, the list's energies can be several meV off.", "Spins are opposed in all of the Co–Co pairs at 3.37 Å. The spins form (001) layers 1.7 Å apart, two up and two down.", "This is the lowest state found from nine collinear starts. The list's distances and energies, per Co, are from rougher runs with fewer k-points, on the structure relaxed from parallel spins. With the two compared states relaxed and with the full k-points, this state lies 107 meV per Co below parallel spins. The list leaves out further states, from −32 up.", "The ground state's bands, in r²SCAN, touch or overlap only slightly, and that functional can close a real gap."]}}